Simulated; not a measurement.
{"series": "Thermal ALD from Co(iPr-dad)2 and SiHCl3 and then H2", "what_changes": "the film or its face", "about": "These values are gathered from the members' own records, and the series may have further members that aren't given here. A pair of members is compared in the methods that have both. The methods disagree on it if two put it in opposite orders, each by more than any stated margin, and it's otherwise too close to tell if one is within that margin. Signs are counted likewise. A percentage is null where the mean size is within the margin. Agreement between methods doesn't show that they're right.", "quantities": [{"quantity": "the lowest temperature at which one dose of the precursor by itself leaves a C atom a nm² in broken ligands, in K", "methods_and_checks": ["Our own mean-field simulations of thermal ALD on one face of the film, every 25 °C from 50 to 650 °C, with rate constants from plane-wave DFT: rev-vdW-DF2's structures and vibrations, and each functional's single points. Doses are 10 Pa of the precursor for 2 s and 100 Pa of each co-reactant for 10 s. optB88-vdW is close kin to rev-vdW-DF2, and RPBE has no dispersion, which can give a molecule a false barrier to landing. The model has only the film's own surface and buries free carbon only where a quantity says so, so it can miss the decomposition that ends a real window. It assumes that by-products never return, so that an uphill cycle can run, that a dose of Si or B limits itself, and that just one layer of a compound film can react in a cycle, and mixes freely. It also assumes that H and a co-reactant's own species don't crowd the precursor's, though in DFT's layers they do. Many windows rest on that, so a note gives rev-vdW-DF2's value with shared crowding where it differs. Each cycle has its own list of steps, whose choice can change a carbon-bearing precursor's growth hundreds of times, and decide whether there is any. A full layer can jam, since a step's products need their whole size in it, which can give a false lack of growth. Growth can be very sensitive to those sizes: making one residue 7% smaller cut one cycle's a hundredfold, and giving fragments that differ only in H their own sizes, in place of one, moved some onsets by over 200 K, in several functionals alike. Growth counts as the film's where it's near its composition, the precursor doesn't go on depositing with its residues, and no one foreign solid stays favoured, with over one atom a nm² of its foreign elements on the face, through all the doses (in unlimited growth, the precursor's) of the last cycle, or of most of the last ones where they swing. One usually is after some dose, so a real film may be impure. Growth doesn't count as self-limited where a longer dose of the precursor, or of a co-reactant with Al or Zn, was found to raise the deposit steeply, to several layers. All four functionals put every checked deposition from a halide, a carbonyl or RuO4 too far uphill, by about half of its enthalpy's mean size, so a lack of growth, or etching, may be false even where they agree. This model missed our pass mark against published processes (70% of each outcome right, and temperatures within 50 K, better than guessing their median and 75% in order). So did an earlier version, whose cases guided its changes. It ran at its own doses, on flat faces, and is fitted to no case, but wasn't built blind to any. Growth counted, self-limited or not, at any temperature that the paper tried, unless one foreign solid stayed favoured. The figures are rev-vdW-DF2's. Its new cases are too few for a pass. Of 6 processes that grew the metal, it grew it in 3, but all of those are just old cases with one more dose. In 6 that grew an oxide or a nitride, it grew no metal, but nothing else either. For 7 precursors, its temperatures of decomposition were a mean 219 K from the published ones (42% of the absolute temperature; +162 K with its sign), or 120 K (23%; +40 K) if their carbon can become graphite, against 85 K for guessing their median. Many of the published ones are only upper bounds, and one is disputed. On the old cases, which are no test of the changes, it grew the metal in 19 of the 24 that did (RPBE in 4, and rev-vdW-DF2 in 2 if every adsorbate crowds every other), and wrongly in 3 of the 11 that didn't. It was off by 78 K (16%; +58 K) in 18 lowest reported temperatures of growth, against 47 K for guessing, and by 267 K (50%; +255 K) in 8 of decomposition, or 126 K (24%; +37 K) with graphite, against 86 K. Temperatures outside 50 to 650 °C count as those ends, and without graphite 9 of the 15 precursors didn't decompose below 650 °C. Most of the processes that grew the metal burn the ligands of Ru, Rh or Ir, and none confirms the model's growth from a chloride, or of a silicide or an aluminide. The model also missed our pass mark on published processes for Co, Cu, Ni, Pt, W and four nitrides, with no silicide or aluminide among them. They were listed beforehand, but the model was then changed after runs on closely related cycles, and a few weren't calculated. In rev-vdW-DF2 it grew the metal in 13 of 15 that did (7 if every adsorbate crowds every other, and 4 in RPBE), though two of those were only a Cu precursor's own decomposition. The count stayed at 13 until more of nitrogen's steps were added, which made it 14, but that came after these results had been seen, so the gain is no test. It grew the metal in just 2 of 12 more that had been set aside as poorer tests. It grew a conducting nitride in 2 of 10 that did, and only from 450 °C. Of 28 that gave an oxide, another nitride or nothing, it wrongly grew the conductor in 11 (4 with that crowding), and nothing in 14. With O₂ or O₃ as the only co-reactant, all 12 processes of Co, Cu, Ni and W really gave oxides, but it gave the metal in 7. It was off by a mean 122 K (23% of the absolute temperature; +89 K with its sign) in 11 lowest reported temperatures of growth, most of all on the nitrides, against 79 K for guessing their median. In 11 temperatures of decomposition, many only bounds and none on Cu or Ni, it was off by 264 K (51%; +264 K), or 135 K (26%; +84 K) with graphite, against 66 K. Those figures count as 650 °C the 2 that didn't grow below that, and the 7 that didn't decompose (1 with graphite)."], "members": [{"member": "CoSi(100)", "note": "None up to 923 K in RPBE. Perhaps lower in rev-vdW-DF2, r²SCAN+rVV10 and optB88-vdW. The precursor's carbon has no sink in the model's main runs, so any that stays shuts the face, and limits the growth by assumption. A lack of deposition by the precursor alone, or a window's upper end, is therefore no sign that it's stable. In the other limit, if its carbon can also become graphite with no barrier, which may be too easy, the precursor alone first goes on depositing at 275 °C in rev-vdW-DF2. Only bare C atoms and chains become graphite, so any other fragments can jam the face, and delay that by over 100 K.", "rev-vdW-DF2": 323.0, "r²SCAN+rVV10": 323.0, "optB88-vdW": 323.0}, {"member": "CoSi₂(110)", "note": "None up to 923 K in RPBE. Perhaps lower in rev-vdW-DF2, r²SCAN+rVV10 and optB88-vdW. The precursor's carbon has no sink in the model's main runs, so any that stays shuts the face, and limits the growth by assumption. A lack of deposition by the precursor alone, or a window's upper end, is therefore no sign that it's stable. In the other limit, if its carbon can also become graphite with no barrier, which may be too easy, the precursor alone first goes on depositing at 500 °C in rev-vdW-DF2. Only bare C atoms and chains become graphite, so any other fragments can jam the face, and delay that by over 100 K.", "rev-vdW-DF2": 323.0, "r²SCAN+rVV10": 323.0, "optB88-vdW": 323.0}, {"member": "CoSi₂(111)", "note": "None up to 923 K in RPBE. Perhaps lower in rev-vdW-DF2, r²SCAN+rVV10 and optB88-vdW. Any metal from the precursor by itself grows at this compound face's rates, though it would soon cover the face, so such growth may be false. The precursor's carbon has no sink in the model's main runs, so any that stays shuts the face, and limits the growth by assumption. A lack of deposition by the precursor alone, or a window's upper end, is therefore no sign that it's stable. In the other limit, if its carbon can also become graphite with no barrier, which may be too easy, the precursor alone still stops up to 650 °C in rev-vdW-DF2. Other residues, or fragments that don't reach bare C, can still shut the face, so that is no sign of stability either.", "rev-vdW-DF2": 323.0, "r²SCAN+rVV10": 323.0, "optB88-vdW": 323.0}], "agreement": {"margin": 25.0, "all methods": {"on_each_member's_sign": {"agree": 3, "disagree": 0}, "on_each_pair's_order": {"agree": 0, "disagree": 0, "too_close_to_tell": 3}}, "r²SCAN+rVV10 against rev-vdW-DF2": {"on_each_member's_sign": {"agree": 3, "disagree": 0}, "on_each_pair's_order": {"agree": 0, "disagree": 0, "too_close_to_tell": 3}, "mean_difference": 0.0, "mean_absolute_difference_as_percent_of_the_mean_size": 0.0, "mean_absolute_difference_in_changes_between_members_as_percent_of_their_mean_size": null}, "optB88-vdW against rev-vdW-DF2": {"on_each_member's_sign": {"agree": 3, "disagree": 0}, "on_each_pair's_order": {"agree": 0, "disagree": 0, "too_close_to_tell": 3}, "mean_difference": 0.0, "mean_absolute_difference_as_percent_of_the_mean_size": 0.0, "mean_absolute_difference_in_changes_between_members_as_percent_of_their_mean_size": null}}}, {"quantity": "the lowest temperature at which the precursor by itself goes on depositing if its carbon can also become graphite with no barrier, in K", "methods_and_checks": ["Our own mean-field simulations of thermal ALD on one face of the film, every 25 °C from 50 to 650 °C, with rate constants from plane-wave DFT: rev-vdW-DF2's structures and vibrations, and each functional's single points. Doses are 10 Pa of the precursor for 2 s and 100 Pa of each co-reactant for 10 s. optB88-vdW is close kin to rev-vdW-DF2, and RPBE has no dispersion, which can give a molecule a false barrier to landing. The model has only the film's own surface and buries free carbon only where a quantity says so, so it can miss the decomposition that ends a real window. It assumes that by-products never return, so that an uphill cycle can run, that a dose of Si or B limits itself, and that just one layer of a compound film can react in a cycle, and mixes freely. It also assumes that H and a co-reactant's own species don't crowd the precursor's, though in DFT's layers they do. Many windows rest on that, so a note gives rev-vdW-DF2's value with shared crowding where it differs. Each cycle has its own list of steps, whose choice can change a carbon-bearing precursor's growth hundreds of times, and decide whether there is any. A full layer can jam, since a step's products need their whole size in it, which can give a false lack of growth. Growth can be very sensitive to those sizes: making one residue 7% smaller cut one cycle's a hundredfold, and giving fragments that differ only in H their own sizes, in place of one, moved some onsets by over 200 K, in several functionals alike. Growth counts as the film's where it's near its composition, the precursor doesn't go on depositing with its residues, and no one foreign solid stays favoured, with over one atom a nm² of its foreign elements on the face, through all the doses (in unlimited growth, the precursor's) of the last cycle, or of most of the last ones where they swing. One usually is after some dose, so a real film may be impure. Growth doesn't count as self-limited where a longer dose of the precursor, or of a co-reactant with Al or Zn, was found to raise the deposit steeply, to several layers. All four functionals put every checked deposition from a halide, a carbonyl or RuO4 too far uphill, by about half of its enthalpy's mean size, so a lack of growth, or etching, may be false even where they agree. This model missed our pass mark against published processes (70% of each outcome right, and temperatures within 50 K, better than guessing their median and 75% in order). So did an earlier version, whose cases guided its changes. It ran at its own doses, on flat faces, and is fitted to no case, but wasn't built blind to any. Growth counted, self-limited or not, at any temperature that the paper tried, unless one foreign solid stayed favoured. The figures are rev-vdW-DF2's. Its new cases are too few for a pass. Of 6 processes that grew the metal, it grew it in 3, but all of those are just old cases with one more dose. In 6 that grew an oxide or a nitride, it grew no metal, but nothing else either. For 7 precursors, its temperatures of decomposition were a mean 219 K from the published ones (42% of the absolute temperature; +162 K with its sign), or 120 K (23%; +40 K) if their carbon can become graphite, against 85 K for guessing their median. Many of the published ones are only upper bounds, and one is disputed. On the old cases, which are no test of the changes, it grew the metal in 19 of the 24 that did (RPBE in 4, and rev-vdW-DF2 in 2 if every adsorbate crowds every other), and wrongly in 3 of the 11 that didn't. It was off by 78 K (16%; +58 K) in 18 lowest reported temperatures of growth, against 47 K for guessing, and by 267 K (50%; +255 K) in 8 of decomposition, or 126 K (24%; +37 K) with graphite, against 86 K. Temperatures outside 50 to 650 °C count as those ends, and without graphite 9 of the 15 precursors didn't decompose below 650 °C. Most of the processes that grew the metal burn the ligands of Ru, Rh or Ir, and none confirms the model's growth from a chloride, or of a silicide or an aluminide. The model also missed our pass mark on published processes for Co, Cu, Ni, Pt, W and four nitrides, with no silicide or aluminide among them. They were listed beforehand, but the model was then changed after runs on closely related cycles, and a few weren't calculated. In rev-vdW-DF2 it grew the metal in 13 of 15 that did (7 if every adsorbate crowds every other, and 4 in RPBE), though two of those were only a Cu precursor's own decomposition. The count stayed at 13 until more of nitrogen's steps were added, which made it 14, but that came after these results had been seen, so the gain is no test. It grew the metal in just 2 of 12 more that had been set aside as poorer tests. It grew a conducting nitride in 2 of 10 that did, and only from 450 °C. Of 28 that gave an oxide, another nitride or nothing, it wrongly grew the conductor in 11 (4 with that crowding), and nothing in 14. With O₂ or O₃ as the only co-reactant, all 12 processes of Co, Cu, Ni and W really gave oxides, but it gave the metal in 7. It was off by a mean 122 K (23% of the absolute temperature; +89 K with its sign) in 11 lowest reported temperatures of growth, most of all on the nitrides, against 79 K for guessing their median. In 11 temperatures of decomposition, many only bounds and none on Cu or Ni, it was off by 264 K (51%; +264 K), or 135 K (26%; +84 K) with graphite, against 66 K. Those figures count as 650 °C the 2 that didn't grow below that, and the 7 that didn't decompose (1 with graphite)."], "members": [{"member": "CoSi(100)", "note": "No temperature can be given in RPBE. The precursor's carbon has no sink in the model's main runs, so any that stays shuts the face, and limits the growth by assumption. A lack of deposition by the precursor alone, or a window's upper end, is therefore no sign that it's stable. In the other limit, if its carbon can also become graphite with no barrier, which may be too easy, the precursor alone first goes on depositing at 275 °C in rev-vdW-DF2. Only bare C atoms and chains become graphite, so any other fragments can jam the face, and delay that by over 100 K.", "rev-vdW-DF2": 548.0, "r²SCAN+rVV10": 573.0, "optB88-vdW": 573.0}, {"member": "CoSi₂(110)", "note": "No temperature can be given in RPBE. With shared crowding, none. The precursor's carbon has no sink in the model's main runs, so any that stays shuts the face, and limits the growth by assumption. A lack of deposition by the precursor alone, or a window's upper end, is therefore no sign that it's stable. In the other limit, if its carbon can also become graphite with no barrier, which may be too easy, the precursor alone first goes on depositing at 500 °C in rev-vdW-DF2. Only bare C atoms and chains become graphite, so any other fragments can jam the face, and delay that by over 100 K.", "rev-vdW-DF2": 773.0, "r²SCAN+rVV10": 848.0, "optB88-vdW": 773.0}, {"member": "CoSi₂(111)", "note": "No temperature can be given in rev-vdW-DF2, r²SCAN+rVV10 and RPBE. Any metal from the precursor by itself grows at this compound face's rates, though it would soon cover the face, so such growth may be false. The precursor's carbon has no sink in the model's main runs, so any that stays shuts the face, and limits the growth by assumption. A lack of deposition by the precursor alone, or a window's upper end, is therefore no sign that it's stable. In the other limit, if its carbon can also become graphite with no barrier, which may be too easy, the precursor alone still stops up to 650 °C in rev-vdW-DF2. Other residues, or fragments that don't reach bare C, can still shut the face, so that is no sign of stability either.", "optB88-vdW": 873.0}], "agreement": {"margin": 25.0, "all methods": {"on_each_member's_sign": {"agree": 2, "disagree": 0}, "on_each_pair's_order": {"agree": 1, "disagree": 0}}, "rev-vdW-DF2 against optB88-vdW": {"on_each_member's_sign": {"agree": 2, "disagree": 0}, "on_each_pair's_order": {"agree": 1, "disagree": 0}, "mean_difference": -12.5, "mean_absolute_difference_as_percent_of_the_mean_size": 1.9, "mean_absolute_difference_in_changes_between_members_as_percent_of_their_mean_size": 12.5}, "r²SCAN+rVV10 against optB88-vdW": {"on_each_member's_sign": {"agree": 2, "disagree": 0}, "on_each_pair's_order": {"agree": 1, "disagree": 0}, "mean_difference": 37.5, "mean_absolute_difference_as_percent_of_the_mean_size": 5.6, "mean_absolute_difference_in_changes_between_members_as_percent_of_their_mean_size": 37.5}}}, {"quantity": "the width of the film's window of self-limited growth up to 400 °C, in K (25 for each temperature in it)", "methods_and_checks": ["Our own mean-field simulations of thermal ALD on one face of the film, every 25 °C from 50 to 650 °C, with rate constants from plane-wave DFT: rev-vdW-DF2's structures and vibrations, and each functional's single points. Doses are 10 Pa of the precursor for 2 s and 100 Pa of each co-reactant for 10 s. optB88-vdW is close kin to rev-vdW-DF2, and RPBE has no dispersion, which can give a molecule a false barrier to landing. The model has only the film's own surface and buries free carbon only where a quantity says so, so it can miss the decomposition that ends a real window. It assumes that by-products never return, so that an uphill cycle can run, that a dose of Si or B limits itself, and that just one layer of a compound film can react in a cycle, and mixes freely. It also assumes that H and a co-reactant's own species don't crowd the precursor's, though in DFT's layers they do. Many windows rest on that, so a note gives rev-vdW-DF2's value with shared crowding where it differs. Each cycle has its own list of steps, whose choice can change a carbon-bearing precursor's growth hundreds of times, and decide whether there is any. A full layer can jam, since a step's products need their whole size in it, which can give a false lack of growth. Growth can be very sensitive to those sizes: making one residue 7% smaller cut one cycle's a hundredfold, and giving fragments that differ only in H their own sizes, in place of one, moved some onsets by over 200 K, in several functionals alike. Growth counts as the film's where it's near its composition, the precursor doesn't go on depositing with its residues, and no one foreign solid stays favoured, with over one atom a nm² of its foreign elements on the face, through all the doses (in unlimited growth, the precursor's) of the last cycle, or of most of the last ones where they swing. One usually is after some dose, so a real film may be impure. Growth doesn't count as self-limited where a longer dose of the precursor, or of a co-reactant with Al or Zn, was found to raise the deposit steeply, to several layers. All four functionals put every checked deposition from a halide, a carbonyl or RuO4 too far uphill, by about half of its enthalpy's mean size, so a lack of growth, or etching, may be false even where they agree. This model missed our pass mark against published processes (70% of each outcome right, and temperatures within 50 K, better than guessing their median and 75% in order). So did an earlier version, whose cases guided its changes. It ran at its own doses, on flat faces, and is fitted to no case, but wasn't built blind to any. Growth counted, self-limited or not, at any temperature that the paper tried, unless one foreign solid stayed favoured. The figures are rev-vdW-DF2's. Its new cases are too few for a pass. Of 6 processes that grew the metal, it grew it in 3, but all of those are just old cases with one more dose. In 6 that grew an oxide or a nitride, it grew no metal, but nothing else either. For 7 precursors, its temperatures of decomposition were a mean 219 K from the published ones (42% of the absolute temperature; +162 K with its sign), or 120 K (23%; +40 K) if their carbon can become graphite, against 85 K for guessing their median. Many of the published ones are only upper bounds, and one is disputed. On the old cases, which are no test of the changes, it grew the metal in 19 of the 24 that did (RPBE in 4, and rev-vdW-DF2 in 2 if every adsorbate crowds every other), and wrongly in 3 of the 11 that didn't. It was off by 78 K (16%; +58 K) in 18 lowest reported temperatures of growth, against 47 K for guessing, and by 267 K (50%; +255 K) in 8 of decomposition, or 126 K (24%; +37 K) with graphite, against 86 K. Temperatures outside 50 to 650 °C count as those ends, and without graphite 9 of the 15 precursors didn't decompose below 650 °C. Most of the processes that grew the metal burn the ligands of Ru, Rh or Ir, and none confirms the model's growth from a chloride, or of a silicide or an aluminide. The model also missed our pass mark on published processes for Co, Cu, Ni, Pt, W and four nitrides, with no silicide or aluminide among them. They were listed beforehand, but the model was then changed after runs on closely related cycles, and a few weren't calculated. In rev-vdW-DF2 it grew the metal in 13 of 15 that did (7 if every adsorbate crowds every other, and 4 in RPBE), though two of those were only a Cu precursor's own decomposition. The count stayed at 13 until more of nitrogen's steps were added, which made it 14, but that came after these results had been seen, so the gain is no test. It grew the metal in just 2 of 12 more that had been set aside as poorer tests. It grew a conducting nitride in 2 of 10 that did, and only from 450 °C. Of 28 that gave an oxide, another nitride or nothing, it wrongly grew the conductor in 11 (4 with that crowding), and nothing in 14. With O₂ or O₃ as the only co-reactant, all 12 processes of Co, Cu, Ni and W really gave oxides, but it gave the metal in 7. It was off by a mean 122 K (23% of the absolute temperature; +89 K with its sign) in 11 lowest reported temperatures of growth, most of all on the nitrides, against 79 K for guessing their median. In 11 temperatures of decomposition, many only bounds and none on Cu or Ni, it was off by 264 K (51%; +264 K), or 135 K (26%; +84 K) with graphite, against 66 K. Those figures count as 650 °C the 2 that didn't grow below that, and the 7 that didn't decompose (1 with graphite)."], "members": [{"member": "CoSi(100)", "note": "With shared crowding, 0 K. The precursor's own deposition leaves 75 K of rev-vdW-DF2's window if its carbon can also become graphite with no barrier. At 325 °C rev-vdW-DF2 favours solid C after Co(iPr-dad)2, by 0.91 eV an atom; and C after SiHCl3, by 0.85 eV an atom. The model keeps such atoms on top, for another dose to remove, so a real film may be less pure, or that solid. At 275 °C in r²SCAN+rVV10 the deposit's ratio of Si to Co is over an eighth off 1, so some or all of it is another silicide or the metal, though it counts as CoSi. The precursor's carbon has no sink in the model's main runs, so any that stays shuts the face, and limits the growth by assumption. A lack of deposition by the precursor alone, or a window's upper end, is therefore no sign that it's stable. In the other limit, if its carbon can also become graphite with no barrier, which may be too easy, the precursor alone first goes on depositing at 275 °C in rev-vdW-DF2. Only bare C atoms and chains become graphite, so any other fragments can jam the face, and delay that by over 100 K. Up to 400 °C the film is etched as CoCl2 in only some functionals (400 °C in optB88-vdW; 325 to 400 °C in RPBE), so that may be their error. At 325 °C that gas's vapour pressure is about 1e-1 Pa in rev-vdW-DF2, 1e-4 Pa in r²SCAN+rVV10, 1e-2 Pa in optB88-vdW and 1e9 Pa in RPBE.", "rev-vdW-DF2": 200.0, "r²SCAN+rVV10": 150.0, "optB88-vdW": 75.0, "RPBE": 0.0}, {"member": "CoSi₂(110)", "note": "The precursor's carbon has no sink in the model's main runs, so any that stays shuts the face, and limits the growth by assumption. A lack of deposition by the precursor alone, or a window's upper end, is therefore no sign that it's stable. In the other limit, if its carbon can also become graphite with no barrier, which may be too easy, the precursor alone first goes on depositing at 500 °C in rev-vdW-DF2. Only bare C atoms and chains become graphite, so any other fragments can jam the face, and delay that by over 100 K. Up to 400 °C the film is etched as CoCl2 in only some functionals (400 °C in r²SCAN+rVV10; 375 to 400 °C in optB88-vdW; 400 °C in RPBE), so that may be their error.", "rev-vdW-DF2": 0.0, "r²SCAN+rVV10": 0.0, "optB88-vdW": 0.0, "RPBE": 0.0}, {"member": "CoSi₂(111)", "note": "Any metal from the precursor by itself grows at this compound face's rates, though it would soon cover the face, so such growth may be false. The precursor's carbon has no sink in the model's main runs, so any that stays shuts the face, and limits the growth by assumption. A lack of deposition by the precursor alone, or a window's upper end, is therefore no sign that it's stable. In the other limit, if its carbon can also become graphite with no barrier, which may be too easy, the precursor alone still stops up to 650 °C in rev-vdW-DF2. Other residues, or fragments that don't reach bare C, can still shut the face, so that is no sign of stability either. ", "rev-vdW-DF2": 0.0, "r²SCAN+rVV10": 0.0, "optB88-vdW": 0.0, "RPBE": 0.0}], "agreement": {"margin": 25.0, "all methods but RPBE": {"on_each_member's_sign": {"agree": 1, "disagree": 0, "too_close_to_tell": 2}, "on_each_pair's_order": {"agree": 2, "disagree": 0, "too_close_to_tell": 1}}, "all methods": {"on_each_member's_sign": {"agree": 0, "disagree": 0, "too_close_to_tell": 3}, "on_each_pair's_order": {"agree": 0, "disagree": 0, "too_close_to_tell": 3}}, "r²SCAN+rVV10 against rev-vdW-DF2": {"on_each_member's_sign": {"agree": 1, "disagree": 0, "too_close_to_tell": 2}, "on_each_pair's_order": {"agree": 2, "disagree": 0, "too_close_to_tell": 1}, "mean_difference": -16.7, "mean_absolute_difference_as_percent_of_the_mean_size": 25.0, "mean_absolute_difference_in_changes_between_members_as_percent_of_their_mean_size": 25.0}, "optB88-vdW against rev-vdW-DF2": {"on_each_member's_sign": {"agree": 1, "disagree": 0, "too_close_to_tell": 2}, "on_each_pair's_order": {"agree": 2, "disagree": 0, "too_close_to_tell": 1}, "mean_difference": -41.7, "mean_absolute_difference_as_percent_of_the_mean_size": 62.5, "mean_absolute_difference_in_changes_between_members_as_percent_of_their_mean_size": 62.5}, "RPBE against rev-vdW-DF2": {"on_each_member's_sign": {"agree": 0, "disagree": 0, "too_close_to_tell": 3}, "on_each_pair's_order": {"agree": 0, "disagree": 0, "too_close_to_tell": 3}, "mean_difference": -66.7, "mean_absolute_difference_as_percent_of_the_mean_size": 100.0, "mean_absolute_difference_in_changes_between_members_as_percent_of_their_mean_size": 100.0}}}]}